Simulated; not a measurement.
{"formula": "La11Pt4Ga9", "space_group": "Cmmm", "property": "orbital make-up of the electronic states", "method": {"name": "r²SCAN, with Löwdin's projections of the states", "program": "our DFT code", "known_error": "In our tests on 61 crystals, our DFT code and VASP agreed within 0.05 eV on a centre and 1 point on a share nine times in ten, but another choice of orbitals often changes a share by 10 to 60% of itself, and typically moves a centre by 0.1 eV, or by 0.3 for an early metal's d and 0.7 for a metal's p."}, "notes": ["Our DFT code projects the states on free atoms' orbitals, made orthogonal by Löwdin's method, and our own script averages over energy, so counts and shares are approximate.", "A shell's centre is the mean energy of the middle 80% of its filled states, over all its element's atoms, and its marks are the means around their 10% and 90% points. Its count includes its share of the bonds, so a formally empty shell has one too.", "Energies are from the Fermi level, and states are counted down to −12 eV, or −17 for La 5d, Ga 4s and Ga 4p. A shell may have gaps between its marks, so its centre is a mean and needn't be a level. Weight in a distant band can pull a mark far out, and the centre too.", "Densities of states are of both spins, and are converged to about 5%, except beside narrow peaks and in dips. Those at the Fermi level are averaged over about 0.1 eV, so beside a steep edge they take in its tail.", "The rest of the states lies in shells that aren't named, such as most elements' outer s, or in no orbital, as between the atoms. Most metals' empty p shells aren't projected on, so their neighbours' counts and shares take in part of that weight.", "The d shell of La is wide enough to take in part of the neighbours' states, so its weight in the filled states and at the Fermi level can be too high.", "The f shell of La is empty in the free atom, so its count is mixed in from other states, and its weight in the filled states and at the Fermi level depends much on the projection.", "These states are calculated without spin–orbit coupling, which would split Pt 5d."], "structure": {"cell": {"a": 14.381, "b": 21.763, "c": 3.886}, "sites": [["La", "2a", 0, 0, 0], ["La", "4g", 0.3053, 0, 0], ["La", "4i", 0, 0.1674, 0], ["La", "4i", 0, 0.3732, 0], ["La", "8p", 0.2362, 0.1758, 0], ["Pt", "8q", 0.1601, 0.3975, 0.5], ["Ga", "2c", 0.5, 0, 0.5], ["Ga", "8q", 0.0982, 0.2686, 0.5], ["Ga", "8q", 0.1481, 0.0698, 0.5]], "relaxed_in": "r²SCAN", "starting_structure": "a guess, made by putting other elements into a known structure and scaling its cell"}, "values": {"filled_shells": {"La 5d": {"electrons_per_atom": 2.2, "centre_eV": -2.29, "lower_mark_eV": -5.8, "upper_mark_eV": -0.3}, "La 4f": {"electrons_per_atom": 0.2, "centre_eV": -1.63, "lower_mark_eV": -4.2, "upper_mark_eV": -0.2}, "Pt 5d": {"electrons_per_atom": 8.8, "centre_eV": -3.62, "lower_mark_eV": -4.4, "upper_mark_eV": -2.7}, "Ga 4s": {"electrons_per_atom": 1.2, "centre_eV": -5.97, "lower_mark_eV": -7.1, "upper_mark_eV": -2.9}, "Ga 4p": {"electrons_per_atom": 2.0, "centre_eV": -1.69, "lower_mark_eV": -4.5, "upper_mark_eV": -0.4}}, "states_at_the_fermi_level_per_eV_per_atom": 0.54, "mean_states_per_eV_per_atom_in_ranges_from_the_fermi_level": {"−1.5 to 0 eV": 0.69, "−0.3 to 0 eV": 0.63, "0 to 0.3 eV": 0.54, "0 to 1.5 eV": 0.78}, "shares_at_the_fermi_level_percent": {"La 5d": 52, "Ga 4p": 26, "La 4f": 8, "Pt 5d": 4, "Ga 4s": 2, "the rest": 8}, "states_at_the_fermi_level_per_eV_per_atom_of_its_element": {"La 5d": 0.61, "La 4f": 0.093, "Pt 5d": 0.14, "Ga 4s": 0.027, "Ga 4p": 0.37}}, "ground_state": {"method": "r²SCAN", "program": "our DFT code", "energy_above_hull_meV_per_atom": 65, "magnetic_order": "none"}, "notes_on_the_results": {"notes": ["Within 1.5 eV of the Fermi level the density of states, per eV and atom and averaged over about 0.1 eV, is highest (1.14) at the upper end of that range. Within 1.5 eV of the Fermi level it is lowest (0.52) at +0.10 eV."]}, "run_times": {"this_property": ["Our DFT code, r²SCAN single point with density of states (24 atoms, 81 k-points, 612-point k-mesh for the density of states): 3.6 min on 16 vCPUs (Intel Xeon)."]}}